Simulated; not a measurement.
{"formula": "CuRu2O6", "space_group": "P4_2/mnm", "property": "magnetic ground state among collinear orders", "method": {"name": "r²SCAN", "program": "dft", "known_error": "On oxides and halides that come out as metals without a U in our tests, it told rightly whether a magnet has a net moment or is an antiferromagnet in 25 of 44, and gave moments to 32 of 38 that have no magnetic order. Its competing phases and elements may have used one too. Put on one zero, their energies agreed within 0.13 meV per atom in nine of ten, but about one magnetic run in fifty ended in another state."}, "notes": ["The moments are spins alone, and a site's is that within a sphere whose radius is about 0.4 of its atom's shortest bond. That holds only a third to three quarters of a 4d or 5d ion's spin.", "A label such as O2 counts that element's sites, in the structure's order.", "Without a U, r²SCAN can turn an insulating oxide or halide with moments into a metal.", "r²SCAN can give a metal moments that are too large, or that the real one lacks, and can choose the wrong order."], "caution": "Some of these results are doubtful; see the notes after them.", "values": {"magnetic_order": "ferrimagnetic", "kind_of_order_is_decided_in_this_method": true, "net_moment_μB_per_formula_unit": 0.01, "magnetisation_T": 0.002, "site_moments_μB": {"Cu": [0.72, -0.68], "Ru": {"from": -1.13, "to": 1.21}, "O2": {"from": -0.16, "to": 0.14}}, "spin_polarisation_at_fermi_level_percent": -21, "list_of_orders": [{"order": "spins opposed in none of the Cu–Ru pairs at 3.04 Å, none of the Ru–Ru pairs at 3.06 Å, all at 3.51 Å and none of the Cu–Cu pairs at 4.48 Å (0.3 μB on Cu and 0.7 μB on Ru)", "energy_meV_per_magnetic_atom": -17.8}, {"order": "spins opposed in half of the Cu–Ru pairs at 3.04 Å, all of the Ru–Ru pairs at 3.06 Å, all at 3.51 Å and none of the Cu–Cu pairs at 4.48 Å (0.3 μB on Cu and 0.3 to 0.7 μB on Ru)", "energy_meV_per_magnetic_atom": -8.5}, {"order": "spins opposed in half of the Cu–Ru pairs at 3.04 Å, all of the Ru–Ru pairs at 3.06 Å, all at 3.51 Å and none of the Cu–Cu pairs at 4.48 Å (0.3 μB on Cu and 0.5 μB on Ru)", "energy_meV_per_magnetic_atom": -8.4}, {"order": "the ground state's order (spins opposed in half of the Cu–Ru pairs at 3.04 Å, all of the Ru–Ru pairs at 3.06 Å, all at 3.51 Å and all of the Cu–Cu pairs at 4.48 Å)", "energy_meV_per_magnetic_atom": -8.4}, {"order": "spins opposed in all of the Cu–Ru pairs at 3.04 Å, none of the Ru–Ru pairs at 3.06 Å and all of the Cu–Cu pairs at 4.48 Å (0.4 μB on Cu and 0.3 μB on only half of the Ru)", "energy_meV_per_magnetic_atom": -2.9}, {"order": "parallel spins (0.3 μB on Cu and no moment on Ru)", "energy_meV_per_magnetic_atom": 0}]}, "structure": {"cell": {"a": 4.546, "c": 9.036}, "sites": [["Cu", "2a", 0, 0, 0], ["Ru", "4e", 0, 0, 0.3313], ["O", "4f", 0.3133, 0.3133, 0], ["O", "8j", 0.3011, 0.3011, 0.3286]], "relaxed_in": "r²SCAN", "starting_structure": "a guess, made by putting other elements into another crystal's structure, and relaxing or resizing it with learned potentials"}, "ground_state": {"method": "r²SCAN", "program": "dft", "energy_above_hull_meV_per_atom": 0}, "notes_on_the_results": {"notes": ["By their coarse meshes of k-points, the list's energies can be several meV off.", "The polarisation is averaged over about 0.1 eV, and is negative since it favours the minority spin.", "Spins are opposed in half of the Cu–Ru pairs at 2.99 Å and in all of the Ru–Ru pairs at 3.05 Å.", "This is the lowest state found from 23 collinear starts. The list's distances and energies, per Cu or Ru atom, are from rougher runs with fewer k-points, on the structure relaxed from parallel spins. With the two compared states relaxed and with the full k-points, this state lies 29 meV per Cu or Ru atom below parallel spins. The order that is lowest in the list ends 7.2 meV per Cu or Ru atom above this one. The list leaves out further states, from −8.3 up.", "In its magnetic order, a distortion shifts atoms by up to 0.01 Å, which is averaged out in the structure that is given.", "The majority spin has a gap of 0.09 eV, with the Fermi level within 0.05 eV of its upper edge.", "The ground state leaves out spin–orbit coupling, which is strong on Ru, and can change or remove the moments, and with them the order and any gap."]}}